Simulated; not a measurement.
{"material": "I4/mcm BaTe₂(101) on Pbam PbZrO₃(011)", "family": "junctions of semiconductors and insulators", "design": {"substrate": "PbZrO3", "film": "BaTe2", "fit": 1}, "method": "One abrupt interface between two stoichiometric slabs in vacuum, at 0 K, with the film strained to the substrate. Indices are on the axes of each space group's standard setting. Each crystal was relaxed beforehand in r²SCAN+rVV10 in VASP. The learned potential PET-MAD ranked its faces and endings, and with D3 chose the arrangement, and but for magnetic metals and some other magnets set the film's thinning and inner displacements and each slab's far face, which DFT holds as they are. r²SCAN+rVV10 in our DFT code (PAW, 480 eV, dipole correction) relaxed up to 6 Å on each side of the interface, and the same atoms of each slab alone, for up to three pairs of endings. The values are those of the pair with the highest work of separation less the cost of its two cuts, which is the potential's less what the bare slabs gain in DFT. Band edges are those of the unstrained bulk crystals in HSE06, plus any spin–orbit shift from r²SCAN in VASP, lined up by the atoms' potentials in each slab's middle, and followed to the interface along any field there.", "check_against_measurements": {"summary": "The valence offsets were compared with published measurements on 103 pairs, whatever face was measured, and the conduction offsets on 40, many of them derived from measured gaps. They were 0.91 and 0.93 eV off (root mean square). Half of the valence offsets were within 0.38 eV, but 19 missed by over 1 eV, and the worst by 3.9 eV. Sorted afterwards, those with a face that is said to be made neutral by a partly filled plane, or with a warning of a field, did no better than predicting no change, and those with a gap of over 6 eV were about 1.2 eV off. The work and the dipole are unchecked. About a fifth of the library was added after this comparison: most of its magnets, ordered alloys and semimetals, every crystal of over 24 atoms, and those with Pr, Nd or a noble gas.", "properties": {"valence offset": {"bar": "missed, with a mean error in a change of 0.92 eV, against a bar of 0.35 and 1.76 for predicting no change", "least_change_taken_as_resolved": "0.95 eV"}, "conduction offset": {"bar": "missed, with a mean error in a change of 0.70 eV, against a bar of 0.35 and 1.42 for predicting no change", "least_change_taken_as_resolved": "0.95 eV"}}}, "warnings": ["Only those faces of PbZrO₃ that have small cells were tried, so it may have one of lower energy.", "Nothing tests how far the two crystals would react in time, or whether this interface could be grown. Other faces, endings or oxygen contents can give very different values."], "caution": "Some of these results are doubtful; see the notes after them.", "substrate": {"formula": "PbZrO3", "space_group": "Pbam", "lattice_lengths_A": [5.88, 11.804, 8.193], "face": "(011)", "cells_in_the_ending": 1, "outer_planes_before_relaxing": "O, O at 0.4 Å, Pb₂Zr₂O at 1.1 Å, O at 1.4 Å (the cut goes through a plane of O₂, and leaves it partly filled, with O)", "on_the_relaxed_bare_face": "each element's outermost atom lies at a depth of 0.0 Å for O, 0.8 Å for Pb and 1.5 Å for Zr", "hse06_gap_eV": 3.53, "r2scan_rvv10_gap_without_spin_orbit_coupling_eV": 3.12, "spin_orbit_coupling_included": true, "bare_ionisation_energy_eV": 6.69, "bare_electron_affinity_eV": 3.15}, "film": {"formula": "BaTe2", "space_group": "I4/mcm", "lattice_lengths_A": [7.206, 7.206, 8.941], "face": "(101)", "cells_in_the_ending": 1, "outer_planes_before_relaxing": "Te, Ba at 0.6 Å, Te at 1.3 Å, Te at 2.8 Å", "on_the_relaxed_bare_face": "each element's outermost atom lies at a depth of 0.0 Å for Te and 0.5 Å for Ba", "note": "The lattice lengths are the unstrained crystal's, and the bare levels the strained film's.", "hse06_gap_eV": 1.08, "r2scan_rvv10_gap_without_spin_orbit_coupling_eV": 0.75, "spin_orbit_coupling_included": true, "bare_ionisation_energy_eV": 4.32, "bare_electron_affinity_eV": 3.24}, "fit": "4 cells of BaTe₂(101) on 2 of PbZrO₃(011), with [10-1] along [100], in 169.0 Å² and 336 atoms; the film is strained by +2.4% and −0.3% in the plane and −0.3% along its normal", "values": {"valence_offset_eV": 1.47, "conduction_offset_eV": -0.98, "work_of_separation_J_per_m2": 0.96, "shortest_distance_across_A": 2.46, "interface_dipole_eV": -0.9, "alignment": "straddling (type I), with the lower conduction edge in BaTe₂ and the higher valence edge in BaTe₂"}, "standard_errors": {}, "definitions": {"valence_offset_eV": "The film's valence edge less the substrate's.", "conduction_offset_eV": "The film's conduction edge less the substrate's.", "work_of_separation_J_per_m2": "The energy to part the interface into two relaxed slabs, with the film still strained.", "shortest_distance_across_A": "The shortest distance between an atom of the substrate and one of the film.", "interface_dipole_eV": "How far joining raises the film's levels against the substrate's, from where a common vacuum level puts them."}, "search": ["the learned potential PET-MAD, with D3's dispersion, relaxed 32 placings, and has a work of separation of 0.97 J/m² for this one", "PbZrO₃ ends, before relaxing and in one cell of its face, in O, O at 0.4 Å, Pb₂Zr₂O at 1.1 Å, O at 1.4 Å (the cut goes through a plane of O₂, and leaves it partly filled, with O)", "BaTe₂ ends, before relaxing and in one cell of its face, in Te, Ba at 0.6 Å, Te at 1.3 Å, Te at 2.8 Å"], "other_endings": [], "bonding": "shortest distance across 2.46 Å (Ba–O, the film's atom first); contacts within 1.17 times their covalent radii and 0.7 Å of both atoms' shortest: Ba–O 5.3 per nm² at 2.46–2.80 Å, Te–Zr 3.6 per nm² at 3.02–3.55 Å, Te–Pb 2.4 per nm² at 3.11–3.31 Å", "structure": {"cell_A": [[11.761, 0.0, 0.0], [0.0, 14.369, 0.0], [0.0, 0.0, 56.0]], "symbols": "O O O Pb Zr Zr Pb O O O O O O Pb Zr Zr Pb O O O O O O Pb Zr Zr Pb O O O O O O Pb Zr Zr Pb O O O O O O Pb Zr Zr Pb O O O O O O Pb Zr Zr Pb O O O O O O Pb Zr Zr Pb O O O O O O Pb Zr Zr Pb O O O O O O Pb Zr Zr Pb O O O O O O Pb Zr Zr Pb O O O O O O Pb Zr Zr Pb O O O O O O Pb Zr Zr Pb O O O O O O Pb Zr Zr Pb O O O O O O Pb Zr Zr Pb O O O O O O Pb Zr Zr Pb O O O O O O Pb Zr Zr Pb O O O O O O Pb Zr Zr Pb O O O O O O Pb Zr Zr Pb O O O O O O Pb Zr Zr Pb O O O O O O Pb Zr Zr Pb O O O O O O Pb Zr Zr Pb O O O O O O Pb Zr Zr Pb O O O O O O Pb Zr Zr Pb O O O O O O Pb Zr Zr Pb O O O Te Ba Te Te Ba Te Te Ba Te Te Ba Te Te Ba Te Te Ba Te Te Ba Te Te Ba Te Te Ba Te Te Ba Te Te Ba Te Te Ba Te Te Ba Te Te Ba Te Te Ba Te Te Ba Te Te Ba Te Te Ba Te Te Ba Te Te Ba Te Te Ba Te Te Ba Te Te Ba Te Te Ba Te Te Ba Te Te Ba Te Te Ba Te Te Ba Te Te Ba Te Te Ba Te Te Ba Te Te Ba Te", "substrate_atoms": 240, "positions_from_the_learned_potential_A": [[1.96, 10.78, 6.66], [0.89, 3.33, 6.97], [4.57, 1.22, 8.08], [2.0, 8.69, 7.4], [1.45, 4.72, 8.22], [1.52, 11.81, 8.23], [0.79, 1.23, 7.4], [4.01, 8.55, 8.31], [3.12, 5.75, 8.28], [0.09, 5.98, 8.81], [2.85, 13.03, 8.97], [11.58, 12.73, 8.65], [1.38, 10.15, 9.36], [4.3, 3.12, 9.59], [4.31, 6.91, 9.5], [4.43, 14.15, 9.52], [4.56, 10.31, 9.77], [1.88, 3.51, 9.77], [0.41, 0.81, 10.17], [3.37, 1.28, 10.61], [2.67, 7.77, 10.71], [5.53, 8.26, 10.73], [4.08, 5.46, 11.13], [1.14, 13.05, 11.39], [1.47, 9.3, 11.32], [1.48, 2.12, 11.29], [1.73, 5.79, 11.43], [4.64, 13.19, 11.48], [0.06, 10.75, 11.92], [3.02, 10.55, 11.94], [11.69, 3.18, 12.16], [2.87, 3.15, 12.56], [1.62, 0.63, 12.76], [4.65, 8.09, 12.96], [4.36, 11.72, 12.98], [4.46, 4.53, 12.98], [4.13, 0.97, 13.0], [1.18, 8.43, 13.19], [2.76, 5.79, 13.53], [5.7, 6.01, 13.69], [0.18, 12.67, 13.96], [3.12, 12.9, 14.12], [4.7, 10.26, 14.46], [1.75, 3.35, 14.65], [1.42, 14.15, 14.67], [1.52, 6.97, 14.67], [1.23, 10.59, 14.69], [4.26, 3.68, 14.88], [2.94, 1.21, 15.19], [0.0, 1.1, 15.36], [2.94, 8.07, 15.66], [0.0, 7.95, 15.83], [1.32, 5.48, 16.13], [4.17, 12.94, 16.32], [4.46, 2.2, 16.34], [4.36, 9.38, 16.35], [4.69, 5.82, 16.36], [1.76, 13.28, 16.56], [0.18, 10.64, 16.9], [3.12, 10.86, 17.05], [2.76, 3.15, 17.33], [5.7, 3.38, 17.48], [4.12, 0.73, 17.82], [1.19, 8.2, 18.02], [1.52, 4.63, 18.03], [1.42, 11.82, 18.04], [1.71, 1.07, 18.06], [4.56, 8.53, 18.25], [0.0, 6.06, 18.55], [2.94, 5.94, 18.72], [0.0, 12.92, 19.02], [2.94, 12.8, 19.19], [1.62, 10.33, 19.5], [4.65, 3.42, 19.69], [4.36, 7.05, 19.71], [4.46, 14.23, 19.71], [4.13, 10.66, 19.73], [1.18, 3.76, 19.92], [2.76, 1.12, 20.26], [5.7, 1.34, 20.42], [0.18, 8.0, 20.69], [3.12, 8.23, 20.85], [4.7, 5.58, 21.19], [1.75, 13.05, 21.38], [1.42, 9.48, 21.4], [1.52, 2.3, 21.4], [1.23, 5.92, 21.42], [4.25, 13.39, 21.57], [2.99, 10.86, 21.95], [11.71, 10.75, 22.07], [2.96, 3.38, 22.32], [11.68, 3.22, 22.47], [1.2, 0.76, 22.8], [4.07, 8.17, 23.0], [4.52, 11.86, 23.07], [4.37, 4.63, 23.03], [4.8, 0.9, 23.06], [1.67, 8.42, 23.14], [0.21, 5.74, 23.77], [3.1, 6.13, 23.59], [2.88, 12.95, 23.94], [5.78, 13.26, 23.88], [4.74, 10.6, 24.69], [1.29, 3.74, 25.1], [1.55, 14.32, 24.73], [1.45, 7.1, 24.73], [1.61, 11.03, 25.14], [4.61, 3.77, 24.95], [11.61, 1.06, 25.32], [2.89, 1.36, 25.35], [11.76, 8.11, 25.68], [3.1, 8.22, 25.43], [1.88, 5.68, 26.14], [4.29, 12.93, 26.46], [4.33, 2.28, 26.33], [4.37, 9.36, 26.27], [4.08, 5.73, 26.56], [1.52, 13.14, 26.38], [3.27, 10.88, 27.0], [3.58, 3.73, 27.52], [7.84, 10.78, 6.66], [6.77, 3.33, 6.97], [10.45, 1.22, 8.08], [7.88, 8.69, 7.4], [7.33, 4.72, 8.22], [7.4, 11.81, 8.23], [6.67, 1.23, 7.4], [9.89, 8.55, 8.31], [9.0, 5.75, 8.28], [5.97, 5.98, 8.81], [8.73, 13.03, 8.97], [5.7, 12.73, 8.65], [7.26, 10.15, 9.36], [10.18, 3.12, 9.59], [10.19, 6.91, 9.5], [10.31, 14.15, 9.52], [10.44, 10.31, 9.77], [7.76, 3.51, 9.77], [6.29, 0.81, 10.17], [9.25, 1.28, 10.61], [8.55, 7.77, 10.71], [11.41, 8.26, 10.73], [9.97, 5.46, 11.13], [7.02, 13.05, 11.39], [7.35, 9.3, 11.32], [7.36, 2.12, 11.29], [7.61, 5.79, 11.43], [10.52, 13.19, 11.48], [5.94, 10.75, 11.92], [8.9, 10.55, 11.94], [5.81, 3.18, 12.16], [8.75, 3.15, 12.56], [7.5, 0.63, 12.76], [10.53, 8.09, 12.96], [10.24, 11.72, 12.98], [10.34, 4.53, 12.98], [10.01, 0.97, 13.0], [7.06, 8.43, 13.19], [8.64, 5.79, 13.53], [11.58, 6.01, 13.69], [6.06, 12.67, 13.96], [9.0, 12.9, 14.12], [10.59, 10.26, 14.46], [7.63, 3.35, 14.65], [7.3, 14.15, 14.67], [7.4, 6.97, 14.67], [7.11, 10.59, 14.69], [10.14, 3.68, 14.88], [8.82, 1.21, 15.19], [5.88, 1.1, 15.36], [8.82, 8.07, 15.66], [5.88, 7.95, 15.83], [7.2, 5.48, 16.13], [10.05, 12.94, 16.32], [10.34, 2.2, 16.34], [10.24, 9.38, 16.35], [10.57, 5.82, 16.36], [7.64, 13.28, 16.56], [6.06, 10.64, 16.9], [9.0, 10.86, 17.05], [8.64, 3.15, 17.33], [11.58, 3.38, 17.48], [10.0, 0.73, 17.82], [7.07, 8.2, 18.02], [7.4, 4.63, 18.03], [7.3, 11.82, 18.04], [7.59, 1.07, 18.06], [10.44, 8.53, 18.25], [5.88, 6.06, 18.55], [8.82, 5.94, 18.72], [5.88, 12.92, 19.02], [8.82, 12.8, 19.19], [7.5, 10.33, 19.5], [10.53, 3.42, 19.69], [10.24, 7.05, 19.71], [10.34, 14.23, 19.71], [10.01, 10.66, 19.73], [7.06, 3.76, 19.92], [8.64, 1.12, 20.26], [11.58, 1.34, 20.42], [6.06, 8.0, 20.69], [9.0, 8.23, 20.85], [10.59, 5.58, 21.19], [7.63, 13.05, 21.38], [7.3, 9.48, 21.4], [7.4, 2.3, 21.4], [7.11, 5.92, 21.42], [10.2, 13.38, 21.63], [8.82, 10.94, 21.88], [5.91, 10.87, 21.93], [8.8, 3.5, 22.24], [5.95, 3.38, 22.49], [7.32, 0.98, 23.01], [10.01, 8.27, 23.02], [10.31, 11.87, 23.12], [10.27, 4.64, 23.02], [10.59, 1.12, 22.96], [7.67, 8.57, 23.27], [6.1, 5.94, 23.72], [9.08, 6.16, 23.86], [8.68, 12.87, 24.12], [11.68, 12.86, 24.25], [10.04, 10.41, 24.66], [7.12, 3.78, 24.67], [7.41, 14.34, 24.92], [7.31, 7.22, 24.84], [7.49, 11.11, 25.23], [10.0, 3.56, 24.87], [5.94, 1.34, 25.6], [8.74, 0.95, 26.17], [6.13, 8.34, 26.08], [8.92, 8.06, 26.05], [7.6, 5.71, 26.21], [11.01, 12.98, 26.64], [10.34, 2.23, 26.29], [10.45, 9.42, 26.33], [9.98, 5.92, 26.21], [6.86, 13.05, 26.41], [0.07, 10.82, 26.93], [0.06, 3.37, 27.05], [3.47, 3.49, 49.34], [5.81, 13.92, 48.6], [2.26, 13.13, 48.2], [1.1, 0.82, 46.38], [9.38, 14.26, 45.9], [5.91, 0.9, 45.24], [4.65, 13.31, 43.68], [1.18, 14.29, 43.04], [3.58, 2.54, 42.42], [2.36, 11.69, 40.88], [4.75, 14.31, 40.26], [1.28, 0.92, 39.62], [0.02, 13.31, 38.09], [8.31, 14.29, 37.45], [4.83, 13.31, 36.83], [3.61, 0.91, 35.28], [0.12, 14.31, 34.66], [2.53, 11.7, 34.02], [7.16, 13.33, 32.42], [3.77, 14.29, 31.94], [0.25, 13.32, 31.09], [10.71, 0.99, 29.65], [7.44, 14.31, 28.57], [3.84, 0.57, 28.72], [9.35, 14.26, 49.34], [11.69, 10.33, 48.6], [8.14, 9.54, 48.2], [6.98, 11.6, 46.38], [3.49, 10.67, 45.9], [0.03, 11.67, 45.24], [10.53, 9.72, 43.68], [7.06, 10.7, 43.04], [9.46, 13.31, 42.42], [8.24, 8.1, 40.88], [10.63, 10.72, 40.26], [7.16, 11.7, 39.62], [5.9, 9.72, 38.09], [2.43, 10.7, 37.45], [10.71, 9.72, 36.83], [9.49, 11.69, 35.28], [6.0, 10.72, 34.66], [8.41, 8.1, 34.02], [1.32, 9.68, 32.52], [9.59, 10.74, 31.76], [6.23, 9.7, 31.34], [5.07, 11.81, 29.92], [1.7, 10.72, 28.99], [8.65, 10.81, 28.27], [3.47, 10.67, 49.34], [5.81, 6.74, 48.6], [2.26, 5.95, 48.2], [1.1, 8.01, 46.38], [9.38, 7.08, 45.9], [5.91, 8.08, 45.24], [4.65, 6.13, 43.68], [1.18, 7.11, 43.04], [3.58, 9.72, 42.42], [2.36, 4.51, 40.88], [4.75, 7.12, 40.26], [1.28, 8.1, 39.62], [0.02, 6.13, 38.09], [8.31, 7.11, 37.45], [4.83, 6.13, 36.83], [3.61, 8.1, 35.28], [0.12, 7.12, 34.66], [2.53, 4.51, 34.02], [7.25, 6.06, 32.47], [3.81, 7.15, 31.99], [0.26, 6.27, 31.06], [10.63, 8.26, 29.54], [7.3, 7.54, 28.4], [3.78, 7.84, 28.81], [9.35, 7.08, 49.34], [11.69, 3.15, 48.6], [8.14, 2.35, 48.2], [6.98, 4.42, 46.38], [3.49, 3.49, 45.9], [0.03, 4.49, 45.24], [10.53, 2.53, 43.68], [7.06, 3.52, 43.04], [9.46, 6.13, 42.42], [8.24, 0.91, 40.88], [10.63, 3.53, 40.26], [7.16, 4.51, 39.62], [5.9, 2.53, 38.09], [2.43, 3.52, 37.45], [10.71, 2.54, 36.83], [9.49, 4.51, 35.28], [6.0, 3.53, 34.66], [8.41, 0.92, 34.02], [1.36, 2.5, 32.5], [9.76, 3.54, 31.96], [6.43, 2.47, 31.17], [6.37, 3.83, 28.71], [1.57, 3.59, 29.0], [9.13, 3.9, 28.59]], "relaxed_positions_A": [[1.96, 10.78, 6.66], [0.89, 3.33, 6.97], [4.57, 1.22, 8.08], [2.0, 8.69, 7.4], [1.45, 4.72, 8.22], [1.52, 11.81, 8.23], [0.79, 1.23, 7.4], [4.01, 8.55, 8.31], [3.12, 5.75, 8.28], [0.09, 5.98, 8.81], [2.85, 13.03, 8.97], [11.58, 12.73, 8.65], [1.38, 10.15, 9.36], [4.3, 3.12, 9.59], [4.31, 6.91, 9.5], [4.43, 14.15, 9.52], [4.56, 10.31, 9.77], [1.88, 3.51, 9.77], [0.41, 0.81, 10.17], [3.37, 1.28, 10.61], [2.67, 7.77, 10.71], [5.53, 8.26, 10.73], [4.08, 5.46, 11.13], [1.14, 13.05, 11.39], [1.47, 9.3, 11.32], [1.48, 2.12, 11.29], [1.73, 5.79, 11.43], [4.64, 13.19, 11.48], [0.06, 10.75, 11.92], [3.02, 10.55, 11.94], [11.69, 3.18, 12.16], [2.87, 3.15, 12.56], [1.62, 0.63, 12.76], [4.65, 8.09, 12.96], [4.36, 11.72, 12.98], [4.46, 4.53, 12.98], [4.13, 0.97, 13.0], [1.18, 8.43, 13.19], [2.76, 5.79, 13.53], [5.7, 6.01, 13.69], [0.18, 12.67, 13.96], [3.12, 12.9, 14.12], [4.7, 10.26, 14.46], [1.75, 3.35, 14.65], [1.42, 14.15, 14.67], [1.52, 6.97, 14.67], [1.23, 10.59, 14.69], [4.26, 3.68, 14.88], [2.94, 1.21, 15.19], [0.0, 1.1, 15.36], [2.94, 8.07, 15.66], [0.0, 7.95, 15.83], [1.32, 5.48, 16.13], [4.17, 12.94, 16.32], [4.46, 2.2, 16.34], [4.36, 9.38, 16.35], [4.69, 5.82, 16.36], [1.76, 13.28, 16.56], [0.18, 10.64, 16.9], [3.12, 10.86, 17.05], [2.76, 3.15, 17.33], [5.7, 3.38, 17.48], [4.12, 0.73, 17.82], [1.19, 8.2, 18.02], [1.52, 4.63, 18.03], [1.42, 11.82, 18.04], [1.71, 1.07, 18.06], [4.56, 8.53, 18.25], [0.0, 6.06, 18.55], [2.94, 5.94, 18.72], [0.0, 12.92, 19.02], [2.94, 12.8, 19.19], [1.62, 10.33, 19.5], [4.65, 3.42, 19.69], [4.36, 7.05, 19.71], [4.46, 14.23, 19.71], [4.13, 10.66, 19.73], [1.18, 3.76, 19.92], [2.76, 1.12, 20.26], [5.7, 1.34, 20.42], [0.18, 8.0, 20.69], [3.12, 8.23, 20.85], [4.7, 5.58, 21.19], [1.75, 13.05, 21.38], [1.42, 9.48, 21.4], [1.52, 2.3, 21.4], [1.23, 5.92, 21.42], [4.25, 13.4, 21.57], [2.99, 10.86, 21.96], [11.72, 10.74, 22.12], [2.94, 3.39, 22.34], [11.68, 3.23, 22.48], [1.19, 0.76, 22.82], [4.06, 8.18, 23.0], [4.53, 11.88, 23.05], [4.37, 4.64, 23.03], [4.8, 0.93, 23.03], [1.67, 8.42, 23.16], [0.21, 5.72, 23.8], [3.12, 6.14, 23.64], [2.84, 12.95, 23.9], [5.77, 13.28, 23.89], [4.71, 10.65, 24.71], [1.3, 3.76, 25.04], [1.56, 14.33, 24.74], [1.47, 7.1, 24.77], [1.56, 11.08, 25.01], [4.6, 3.79, 24.97], [11.59, 1.02, 25.31], [2.88, 1.36, 25.38], [11.7, 8.05, 25.68], [3.03, 8.28, 25.52], [1.9, 5.66, 26.17], [4.33, 12.96, 26.38], [4.32, 2.28, 26.33], [4.39, 9.4, 26.27], [4.1, 5.74, 26.55], [1.55, 13.11, 26.39], [3.58, 10.94, 27.23], [3.65, 3.73, 27.57], [7.84, 10.78, 6.66], [6.77, 3.33, 6.97], [10.45, 1.22, 8.08], [7.88, 8.69, 7.4], [7.33, 4.72, 8.22], [7.4, 11.81, 8.23], [6.67, 1.23, 7.4], [9.89, 8.55, 8.31], [9.0, 5.75, 8.28], [5.97, 5.98, 8.81], [8.73, 13.03, 8.97], [5.7, 12.73, 8.65], [7.26, 10.15, 9.36], [10.18, 3.12, 9.59], [10.19, 6.91, 9.5], [10.31, 14.15, 9.52], [10.44, 10.31, 9.77], [7.76, 3.51, 9.77], [6.29, 0.81, 10.17], [9.25, 1.28, 10.61], [8.55, 7.77, 10.71], [11.41, 8.26, 10.73], [9.97, 5.46, 11.13], [7.02, 13.05, 11.39], [7.35, 9.3, 11.32], [7.36, 2.12, 11.29], [7.61, 5.79, 11.43], [10.52, 13.19, 11.48], [5.94, 10.75, 11.92], [8.9, 10.55, 11.94], [5.81, 3.18, 12.16], [8.75, 3.15, 12.56], [7.5, 0.63, 12.76], [10.53, 8.09, 12.96], [10.24, 11.72, 12.98], [10.34, 4.53, 12.98], [10.01, 0.97, 13.0], [7.06, 8.43, 13.19], [8.64, 5.79, 13.53], [11.58, 6.01, 13.69], [6.06, 12.67, 13.96], [9.0, 12.9, 14.12], [10.59, 10.26, 14.46], [7.63, 3.35, 14.65], [7.3, 14.15, 14.67], [7.4, 6.97, 14.67], [7.11, 10.59, 14.69], [10.14, 3.68, 14.88], [8.82, 1.21, 15.19], [5.88, 1.1, 15.36], [8.82, 8.07, 15.66], [5.88, 7.95, 15.83], [7.2, 5.48, 16.13], [10.05, 12.94, 16.32], [10.34, 2.2, 16.34], [10.24, 9.38, 16.35], [10.57, 5.82, 16.36], [7.64, 13.28, 16.56], [6.06, 10.64, 16.9], [9.0, 10.86, 17.05], [8.64, 3.15, 17.33], [11.58, 3.38, 17.48], [10.0, 0.73, 17.82], [7.07, 8.2, 18.02], [7.4, 4.63, 18.03], [7.3, 11.82, 18.04], [7.59, 1.07, 18.06], [10.44, 8.53, 18.25], [5.88, 6.06, 18.55], [8.82, 5.94, 18.72], [5.88, 12.92, 19.02], [8.82, 12.8, 19.19], [7.5, 10.33, 19.5], [10.53, 3.42, 19.69], [10.24, 7.05, 19.71], [10.34, 14.23, 19.71], [10.01, 10.66, 19.73], [7.06, 3.76, 19.92], [8.64, 1.12, 20.26], [11.58, 1.34, 20.42], [6.06, 8.0, 20.69], [9.0, 8.23, 20.85], [10.59, 5.58, 21.19], [7.63, 13.05, 21.38], [7.3, 9.48, 21.4], [7.4, 2.3, 21.4], [7.11, 5.92, 21.42], [10.21, 13.38, 21.64], [8.83, 10.93, 21.89], [5.92, 10.88, 21.93], [8.78, 3.52, 22.27], [5.92, 3.36, 22.49], [7.3, 0.98, 23.02], [10.03, 8.28, 23.0], [10.3, 11.86, 23.11], [10.27, 4.65, 23.02], [10.59, 1.13, 22.94], [7.67, 8.57, 23.27], [6.12, 5.93, 23.71], [9.1, 6.18, 23.88], [8.69, 12.88, 24.13], [11.71, 12.78, 24.3], [10.01, 10.4, 24.65], [7.13, 3.79, 24.68], [7.41, 14.35, 24.9], [7.3, 7.22, 24.82], [7.5, 11.1, 25.23], [9.98, 3.57, 24.87], [5.96, 1.35, 25.66], [8.73, 0.94, 26.19], [6.12, 8.34, 26.07], [8.9, 8.06, 26.08], [7.58, 5.71, 26.2], [11.03, 12.98, 26.65], [10.34, 2.23, 26.27], [10.45, 9.42, 26.32], [9.98, 5.92, 26.17], [6.84, 13.05, 26.38], [0.08, 10.8, 26.89], [0.07, 3.35, 27.02], [3.34, 3.5, 49.37], [5.68, 13.93, 48.63], [2.13, 13.14, 48.23], [0.97, 0.84, 46.41], [9.25, 14.28, 45.93], [5.78, 0.91, 45.27], [4.52, 13.32, 43.71], [1.05, 14.3, 43.07], [3.45, 2.55, 42.46], [2.23, 11.7, 40.91], [4.63, 14.32, 40.29], [1.15, 0.93, 39.65], [-0.11, 13.32, 38.12], [8.18, 14.3, 37.48], [4.7, 13.33, 36.86], [3.48, 0.93, 35.31], [-0.01, 14.32, 34.69], [2.4, 11.71, 34.05], [7.07, 13.27, 32.43], [3.61, 14.32, 32.01], [0.22, 13.31, 31.17], [10.71, 1.0, 29.71], [7.47, 14.4, 28.45], [3.88, 0.51, 28.78], [9.22, 14.28, 49.37], [11.56, 10.34, 48.63], [8.01, 9.55, 48.23], [6.85, 11.61, 46.41], [3.37, 10.68, 45.93], [-0.1, 11.68, 45.27], [10.4, 9.73, 43.71], [6.93, 10.71, 43.07], [9.33, 13.33, 42.46], [8.11, 8.11, 40.91], [10.51, 10.73, 40.29], [7.03, 11.71, 39.65], [5.77, 9.73, 38.12], [2.3, 10.71, 37.48], [10.58, 9.73, 36.86], [9.36, 11.7, 35.31], [5.87, 10.73, 34.69], [8.28, 8.11, 34.05], [1.23, 9.68, 32.53], [9.61, 10.72, 31.73], [6.14, 9.69, 31.35], [5.17, 11.94, 30.08], [1.72, 10.83, 28.91], [8.66, 10.81, 28.31], [3.34, 10.68, 49.37], [5.68, 6.75, 48.63], [2.13, 5.96, 48.23], [0.97, 8.02, 46.41], [9.25, 7.09, 45.93], [5.78, 8.09, 45.27], [4.52, 6.14, 43.71], [1.05, 7.12, 43.07], [3.45, 9.73, 42.46], [2.23, 4.52, 40.91], [4.63, 7.14, 40.29], [1.15, 8.11, 39.65], [-0.11, 6.14, 38.12], [8.18, 7.12, 37.48], [4.7, 6.14, 36.86], [3.48, 8.11, 35.31], [-0.01, 7.14, 34.69], [2.4, 4.52, 34.05], [7.14, 6.12, 32.46], [3.64, 7.11, 32.03], [0.2, 6.27, 31.15], [10.64, 8.28, 29.55], [7.35, 7.47, 28.33], [3.86, 7.87, 28.9], [9.22, 7.09, 49.37], [11.56, 3.16, 48.63], [8.01, 2.37, 48.23], [6.85, 4.43, 46.41], [3.37, 3.5, 45.93], [-0.1, 4.5, 45.27], [10.4, 2.54, 43.71], [6.93, 3.53, 43.07], [9.33, 6.14, 42.46], [8.11, 0.93, 40.91], [10.51, 3.54, 40.29], [7.03, 4.52, 39.65], [5.77, 2.54, 38.12], [2.3, 3.53, 37.48], [10.58, 2.55, 36.86], [9.36, 4.52, 35.31], [5.87, 3.54, 34.69], [8.28, 0.93, 34.05], [1.24, 2.52, 32.51], [9.7, 3.55, 31.96], [6.4, 2.39, 31.26], [6.37, 3.78, 28.82], [1.57, 3.72, 28.93], [9.13, 3.88, 28.61]], "largest_force_eV_per_A": 0.057}, "notes_on_the_results": {"warnings": ["PbZrO₃'s bare levels, and so the dipole, are those of its partly filled plane, and may be far from a real surface's. So may the line-up, where the crystals hardly bond.", "The slab of BaTe₂ carries a field, by which its levels are put 0.25 eV lower at the interface than in its middle. The values are less sure for that.", "Alone, the slab of BaTe₂ has states deep in its gap, as a face that isn't fully reconstructed does. Its bare levels, the dipole and the work may therefore be far from a real surface's, and so may the line-up where the crystals hardly bond.", "The joined cell has next to no gap in r²SCAN, so the offsets depend on how the states there are filled.", "The joined cell has rearranged, moving an atom of O in PbZrO₃ by 2.9 Å and an atom of Te in BaTe₂ by 2.0 Å, and another search could end elsewhere."]}, "run_times": ["structure search with the learned potential PET-MAD and D3 (336 atoms): 1,667 s on 16 vCPUs (AMD EPYC).", "r²SCAN+rVV10 potentials and edges of a bulk crystal in our DFT code, 2 runs (6 to 40 atoms): 13 to 16 s each on 16 vCPUs (Intel Xeon).", "HSE06 band edges of a bulk crystal in our DFT code (40 atoms): 50 s on 60 vCPUs (AMD EPYC).", "HSE06 band edges of a bulk crystal in our DFT code (6 atoms): 25 s on 16 vCPUs (AMD EPYC).", "r²SCAN+rVV10 relaxation of a slab in our DFT code (336 atoms): 2,634 s on 60 vCPUs (Intel Xeon).", "r²SCAN+rVV10 single point of a slab in our DFT code (336 atoms): 502 s on 60 vCPUs (Intel Xeon).", "r²SCAN+rVV10 relaxation of a slab in our DFT code, 2 runs (96 to 240 atoms): 174 to 340 s each on 16 vCPUs (AMD EPYC).", "r²SCAN+rVV10 single point of a slab in our DFT code, 2 runs (96 to 240 atoms): 160 to 256 s each on 16 vCPUs (AMD EPYC, Intel Xeon)."]}